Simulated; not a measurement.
{"fragment": "I", "formula": "I", "covered_by": "F*, about 17.7 a nm²", "face": "MnP-type RhSi(011)", "about": "Part of a network of reactions for the thermal atomic layer deposition of RhSi on itself. The slab was cut from the crystal at rev-vdW-DF2's lattice (a = 5.570, b = 3.107, c = 6.393 Å), and is 7.0 Å thick, with its lowest 50% of atoms held and Si outermost. In rev-vdW-DF2 it had the lowest surface energy of 38 endings of 9 low-index faces that aren't polar, each in its smallest cell, at chemical potentials midway between those of the film's equilibria with its two neighbouring solids. In rev-vdW-DF2's tests of this slab with Cl, CO and an adatom, a finer k-mesh than the energies' moved an energy of adsorption by up to 0.02 eV (1.2%), and more held layers by 0.05 eV (3.8%), where the percentages are of those energies' mean size. The film is taken to be this form of the crystal, though it may grow in another, or be amorphous.", "method": "Plane-wave PAW DFT. rev-vdW-DF2 made the structures and vibrations, from starts that learned potentials proposed, and r²SCAN+rVV10, optB88-vdW and RPBE are single points on those structures. optB88-vdW is close kin to rev-vdW-DF2, so their agreement shows little. RPBE has no dispersion, so it binds large fragments too weakly, to the slab and to each other. A star marks what is adsorbed. Energies are electronic, with no zero-point energy unless they say so. PET-MAD ran with D3 dispersion.", "no_result": "In DFT no start left it on the surface with the layer and the slab whole, and with no bond to a spectator that would count here as another species. That doesn't show that it can't bind.", "run_times": ["a search for a fragment's layers with the learned potential PET-MAD (128 atoms): 7,575 s on 16 vCPUs (AMD EPYC).", "anneals by molecular dynamics, and relaxations with a learned potential, and not DFT (124 atoms): 117 s on one shared H100.", "relaxations with a learned potential, and not DFT, 2 runs (124 to 125 atoms): 4 to 5 s each on one shared H100.", "rev-vdW-DF2 relaxation of a slab, 7 runs (124 to 125 atoms): 152 to 1,761 s each on 16 vCPUs (AMD EPYC, Intel Xeon).", "rev-vdW-DF2 single point on a slab, with a search for lower electronic states, 2 runs (124 atoms): 38 to 488 s each on 16 vCPUs (AMD EPYC, Intel Xeon).", "a search for a fragment's poses with the learned potential PET-MAD (97 atoms): 82 s on 16 vCPUs (Intel Xeon).", "a search for a fragment's poses among spectators with the learned potential PET-MAD (125 atoms): 2,063 s on 16 vCPUs (AMD EPYC).", "r²SCAN+rVV10 single point on a slab, with a search for lower electronic states (124 atoms): 192 s on 16 vCPUs (AMD EPYC).", "optB88-vdW single point on a slab, with a search for lower electronic states (124 atoms): 58 s on 16 vCPUs (AMD EPYC).", "RPBE single point on a slab, with a search for lower electronic states (124 atoms): 43 s on 16 vCPUs (AMD EPYC)."]}